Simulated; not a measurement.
{"property": "local vibrational modes of a defect", "host": "bixbyite Y₂O₃", "formula": "Y2O3", "defect": "Al on a site of Y paired with N on a site of O", "symbol": "Al_Y–N_O", "charge": "0", "space_group_of_the_host": "Ia-3", "series": ["Local modes of Al on a site of Y paired with another defect, in bixbyite Y₂O₃", "Local modes of Al_Y–N_O in bixbyite Y₂O₃, by charge", "Local modes of Al_Y–N_O(0) across hosts"], "method": "Every value is calculated by DFT, and not measured, in the plane-wave PAW program VASP 6.6.1, and is in the meta-GGA r²SCAN unless it's under another method's name. The cell has 80 sites, on the lattice of r²SCAN in our DFT code, with one mean-value k-point, a cutoff of 500 eV and the PAW files Al, N_GW_new, O_GW_new and Y_sv. Each run began with a rough one in PBEsol. The form and spin that it starts from were the lowest at this charge in HSE06, in a search of many sites, shapes and spins in our DFT code, on an earlier build, in which this charge is stable for some Fermi levels. That leaves out states whose carrier spreads into the host's bands. Such a search misses a lower form in about 4% of cases. r²SCAN relaxed that start, and moved each light atom (Al#1 and N#2) by ±0.02 Å along three axes. The other force constants began as the perfect supercell's in r²SCAN, with guessed springs for new bonds. Those that a local mode needs were then calculated, by further moves along it, until at least 95% of it lay along calculated moves. That analysis is by our own code. To compare methods, the screened hybrid HSE06 and the GGAs PBEsol and RPBE were each set to relax the defect in that cell, and to move it there along the highest of those modes, up to three (only the highest of a degenerate set), allowing for a small change in their shape. As a check, r²SCAN did the same in a larger cell, of 160 sites. All keep that one lattice. Each method's own would change its values. There is no dispersion term, spin–orbit coupling, temperature or zero-point expansion of the lattice.", "lab_check": "For modes of heavier atoms, r²SCAN passed a check against 45 measured lines in semiconductors, with none in an oxide. It found no mode for one. Its harmonic values of the rest were 2.0% off on average and 9% at worst, and its changes between defects in one host were 8% off, with the right sign in 269 of the 270 that were over 3%. HSE06 was about 2% off, and PBEsol and RPBE 3 to 4% too low. Over both H and heavier atoms, 45 isotope shifts were 4.6% off. Most of the measured lines were read in abstracts, reviews and tables, and no mode in a gap of the host's bands was among them.", "known_error": "In 95 defects in oxides, nitrides and other crystals with wide gaps, a cell of about twice this size changed local modes by 0.5% on average and 2.6% at most, but for one that relaxed otherwise. A 2×2×2 k-mesh changed those of about 120 defects by 0.2% on average and 3% at most. Harder PAW files at 950 eV changed 115 defects' modes by 0.5% on average and 7% at most. Moving every atom changed three defects' by at most 0.2%. A mode near a band's edge can count as local in one cell and not in another, and one can be missed if it's weakly localised, above all in a gap, or if it lies mostly on a displaced neighbour. Under 1,000 cm⁻¹ HSE06's values, which come from its forces, are now and then rough. ", "definitions": "A local mode here lies outside the perfect crystal's phonon bands (over 1% above their top, or in a gap and 2.5% clear of them), and has at least 30% of its kinetic energy on the light atoms and their neighbours. The defect's other atoms may have modes of their own, which are given apart, and only where they were calculated and lie over 2% above the bands. The point group is that of the atoms within about 3 Å of the defect, to 0.05 Å. Modes that it makes degenerate are given as one, at their mean, since the cell's shape and its k-points can split them, and can lower the point group too. Wavenumbers are harmonic unless they're called anharmonic, and are for each element's commonest isotope. Whether a mode shows in infrared absorption or Raman scattering isn't calculated. A light atom's force constants and own wavenumbers are with every other atom held, along its three principal axes, and aren't lines of a spectrum. Its quartiles are those of the wavenumbers among which its kinetic energy along that axis is shared once all atoms move. Inside the host's bands these are rough, since they rest mostly on the perfect crystal's force constants, and are no sharp lines. A small v is a vacancy.", "structure_in_r²SCAN": {"shape": "One Al lies 0.32 Å from a 6-fold site of Y, with 3 O at 1.84 to 1.88 Å and 1 N at 1.94 Å. One N lies 0.54 Å from a 4-fold site of O, with 1 Al at 1.94 Å, 3 Y at 2.46 to 2.55 Å and 6 O at 2.81 to 3.15 Å. Those two atoms are 1.94 Å apart.", "point_group": "C1", "atoms_Å": {"Al#1": "0.000 0.000 0.000", "N#2": "-0.809 -1.165 -1.329", "O#3": "1.191 -0.951 1.027", "O#4": "1.151 0.958 -1.087", "O#5": "-0.885 1.150 1.196", "Y#6": "0.056 -3.022 -2.689", "Y#7": "-2.613 0.028 -2.674", "Y#8": "-2.629 -2.676 -0.375", "O#9": "-1.665 -1.674 1.295", "O#10": "-1.766 1.712 -1.575"}, "largest_force_left_eV/Å": 0.005}, "electrons_in_r²SCAN": {"net_spin_μB": 1, "moments_in_the_atoms'_spheres_μB": {"N#2": 0.59, "O#9": 0.06}, "least_gap_within_one_spin_at_the_k_point_eV": 1.63, "energies_of_other_net_spins_above_it_unrelaxed_eV": {"3 μB": 4.22}}, "top_of_the_host's_phonon_bands_in_r²SCAN": "619 cm⁻¹, from the force constants of a perfect cell of 160 sites. Those lack the long-range field of the longest longitudinal optical waves, which may lie higher, or in a gap. Without that field a gap among the optical bands can also close, and a mode in it then isn't listed.", "local_modes": [{"r²SCAN_wavenumber_cm⁻¹": 645, "degeneracy": 1, "lies": "4% above the host's phonon bands, but so near them that the longest longitudinal optical waves, which the cell lacks, may reach it", "shares_of_its_kinetic_energy": {"O#10": 0.16, "O#3": 0.13, "Al#1": 0.12, "O#9": 0.1, "N#2": 0.04}, "moves_for_a_longest_of_1": {"Al#1": "-0.22 0.02 -0.62", "N#2": "0.27 0.28 0.32", "O#3": "0.52 -0.37 0.62", "O#4": "-0.05 -0.12 0.27", "O#5": "-0.13 0.15 0.21", "Y#8": "-0.01 0.00 -0.08", "O#9": "0.31 0.26 0.69", "O#10": "-0.37 0.41 0.83"}, "changes_of_bonds_with_those_moves": {"Al#1–O#3": 1.38, "Al#1–O#4": -0.49, "Al#1–O#5": 0.56, "Al#1–N#2": -1.0, "N#2–Y#6": 0.28, "N#2–Y#7": 0.21, "N#2–Y#8": 0.21, "N#2–O#9": 0.34, "N#2–O#4": -0.51, "N#2–O#10": 0.29}, "isotopes_in_r²SCAN": [{"change": "¹⁵N in place of ¹⁴N at N#2", "wavenumber_cm⁻¹": 645, "shift_cm⁻¹": -0.6}], "by_method_cm⁻¹": {"r²SCAN": 645, "HSE06": 643, "PBEsol": 616, "RPBE": 632, "r²SCAN in the larger cell": 643}, "methods'_range_as_%_of_their_mean": 4.5}, {"r²SCAN_wavenumber_cm⁻¹": 638, "degeneracy": 1, "lies": "3% above the host's phonon bands, but so near them that the longest longitudinal optical waves, which the cell lacks, may reach it", "motion": "It mainly stretches O#3–Al#1.", "shares_of_its_kinetic_energy": {"O#3": 0.27, "O#10": 0.17, "Al#1": 0.1, "O#4": 0.09}, "moves_for_a_longest_of_1": {"Al#1": "-0.43 0.19 -0.02", "N#2": "-0.02 -0.09 -0.15", "O#3": "0.68 -0.48 0.56", "O#4": "0.37 0.28 -0.36", "O#5": "0.12 -0.08 0.05", "O#9": "0.09 -0.13 0.08", "O#10": "0.31 -0.22 -0.70"}, "changes_of_bonds_with_those_moves": {"Al#1–O#3": 1.38, "Al#1–O#4": 0.75, "Al#1–O#5": -0.38, "N#2–Y#6": -0.16, "N#2–O#9": 0.19, "N#2–O#4": 0.53, "N#2–O#10": -0.18}, "by_method_cm⁻¹": {"r²SCAN": 638, "HSE06": 634, "PBEsol": 606, "RPBE": 622, "r²SCAN in the larger cell": 638}, "methods'_range_as_%_of_their_mean": 5.2}], "light_atoms_in_r²SCAN": [{"atom": "Al#1", "neighbours_Å": {"O#3": 1.837, "O#4": 1.851, "O#5": 1.88, "N#2": 1.944}, "principal_axes": [{"axis": "0.30 0.30 0.90", "force_constant_eV/Å²": 19.3, "own_wavenumber_cm⁻¹": 441, "quartiles_cm⁻¹": [250, 430, 570]}, {"axis": "-0.70 0.71 -0.01", "force_constant_eV/Å²": 17.0, "own_wavenumber_cm⁻¹": 415, "quartiles_cm⁻¹": [250, 410, 490]}, {"axis": "0.65 0.63 -0.43", "force_constant_eV/Å²": 14.9, "own_wavenumber_cm⁻¹": 387, "quartiles_cm⁻¹": [210, 320, 510]}]}, {"atom": "N#2", "neighbours_Å": {"Al#1": 1.944, "Y#6": 2.459, "Y#7": 2.546, "Y#8": 2.551, "O#9": 2.807, "O#4": 2.9, "O#10": 3.042}, "principal_axes": [{"axis": "-0.39 -0.72 -0.58", "force_constant_eV/Å²": 13.5, "own_wavenumber_cm⁻¹": 511, "quartiles_cm⁻¹": [430, 540, 600]}, {"axis": "0.12 -0.66 0.74", "force_constant_eV/Å²": 6.25, "own_wavenumber_cm⁻¹": 348, "quartiles_cm⁻¹": [270, 320, 400]}, {"axis": "-0.91 0.22 0.35", "force_constant_eV/Å²": 5.91, "own_wavenumber_cm⁻¹": 339, "quartiles_cm⁻¹": [270, 310, 370]}]}], "bonds_by_method_Å": {"mean from Al#1 to O#3, O#4 and O#5": {"r²SCAN": 1.856, "HSE06": 1.86, "PBEsol": 1.881, "RPBE": 1.875, "r²SCAN in the larger cell": 1.856}, "N#2–Al#1": {"r²SCAN": 1.944, "HSE06": 1.949, "PBEsol": 1.948, "RPBE": 1.945, "r²SCAN in the larger cell": 1.943}}, "host_crystal": {"primitive_cell_Å": ["5.3045 5.3045 5.3045", "5.3045 -5.3045 -5.3045", "-5.3045 5.3045 -5.3045"], "supercell_matrices": {"80 sites": [[1, 0, 1], [0, 1, 1], [-1, -1, 0]]}}, "run_times": ["r²SCAN relaxation, force constants and local modes, in VASP, in the small cell (80 atoms): 5,230 s on 32 vCPUs (Intel Xeon).", "HSE06 relaxation and displacements, in VASP, in the small cell (80 atoms): 8,592 s on 32 vCPUs (AMD EPYC).", "PBEsol relaxation and displacements, in VASP, in the small cell (80 atoms): 953 s on 16 vCPUs (AMD EPYC).", "RPBE relaxation and displacements, in VASP, in the small cell (80 atoms): 1,749 s on 16 vCPUs (Intel Xeon).", "r²SCAN relaxation and displacements, in VASP, in the main cell (160 atoms): 9,074 s on 32 vCPUs (AMD EPYC).", "r²SCAN single point at another spin, in VASP, in the small cell (80 atoms): 340 s on 16 vCPUs (AMD EPYC)."]}